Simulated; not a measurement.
{"formula": "TcBe8Al3", "space_group": "P3m1", "property": "plasma frequency and Fermi velocity", "method": {"name": "r²SCAN", "program": "The DFT code and BoltzTraP2 26.3.1", "known_error": "In our tests on 28 metals, its plasma frequencies missed the measured ones by 13% in the median and were mostly too high, most of all in the magnets Fe and FeSn, at 1.7 and 2.6 times the measured."}, "notes": ["BoltzTraP2 interpolated the bands from 523 irreducible k-points. The sums over the Fermi surface are at 300 K, without spin–orbit coupling. The plasma frequency is Drude's, unscreened. All electrons are taken to have one mean free path λ, which isn't calculated. Correlations that make electrons heavier are left out."], "structure": {"cell": {"a": 4.424, "c": 7.052}, "sites": [["Tc", "1a", 0, 0, 0], ["Be", "1b", "1/3", "2/3", 0.0553], ["Be", "1b", "1/3", "2/3", 0.5499], ["Be", "3d", 0.164, 0.836, 0.3041], ["Be", "3d", 0.499, 0.501, 0.8097], ["Al", "1a", 0, 0, 0.6321], ["Al", "1c", "2/3", "1/3", 0.1059], ["Al", "1c", "2/3", "1/3", 0.4959]], "relaxed_in": "r²SCAN", "starting_structure": "a guess, made by putting other elements into another crystal's structure, and relaxing or resizing it with learned potentials"}, "values": {"plasma_frequency_eV": 3.13, "rms_fermi_velocity_1e5_m_per_s": 4.14, "resistivity_times_mean_free_path_1e-16_ohm_m2": 22.9, "lowest_plasma_frequency_eV": 1.82, "highest_plasma_frequency_eV": 3.61, "resistivity_times_mean_free_path_along_best_axis_1e-16_ohm_m2": 17.9, "resistivity_times_mean_free_path_along_worst_axis_1e-16_ohm_m2": 53.2}, "ground_state": {"method": "r²SCAN", "program": "dft", "energy_above_hull_meV_per_atom": 0, "magnetic_order": "none"}, "notes_on_the_results": {"notes": ["The plasma frequency is 3.61 eV in the ab plane and 1.82 along c, with a root mean square of 3.13. On their own k-mesh, these sums have 0.22 states per eV and atom at the Fermi level.", "The resistivity times λ is 17.9 × 10⁻¹⁶ Ω m² in the ab plane and 53.2 along c, with a harmonic mean of 22.9."]}, "run_times": {"this_property": ["r²SCAN single point with band energies (12 atoms, 450 k-points, bands at 82 k-points): 21 s on 4 vCPUs (Intel Xeon).", "r²SCAN single point with band energies, 4 runs (12 atoms, 450 k-points): from 8 s (bands at 238 k-points) to 12 s (bands at 320 k-points) on 16 vCPUs (Intel Xeon), summing to 44 s.", "BoltzTraP2, band interpolation and Boltzmann transport, 3 runs (12 atoms, 4 bands): from 7 s (82 irreducible k-points) to 8 s (238 irreducible k-points) on 4 vCPUs (AMD EPYC), summing to 22 s.", "Together these used 15 vCPU-minutes."]}}